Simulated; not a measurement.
{"formula": "Y6IrCl10", "space_group": "P-1", "property": "magnetic ordering temperature, exchange couplings and magnons", "method": {"name": "r²SCAN linear response, with a classical Monte Carlo", "program": "The DFT code and UppASD 6.0.2", "known_error": "Our tests had too few crystals with such spins to give its error, but a weak ferromagnet's temperature can be over ten times too high."}, "notes": ["These values belong to the calculated collinear order, which may well not be the real one, and another order would have others.", "The spins are turned slightly, with all the electrons free to relax, and the energy is mapped on E = −Σ J e·e over pairs of unit vectors, so a positive J favours parallel spins.", "The response is on a k-mesh of 210 points, with 182 empty bands and a smearing of 0.1 eV.", "The Curie–Weiss temperature is much rougher than an ordering temperature, and can have the wrong sign where couplings compete.", "A coupling's neighbours are the number of such pairs that an atom of its first site has, on average.", "An element's sites are numbered as they come in the structure.", "The values leave out spin–orbit coupling.", "The remaining notes are on the crystal's structure and ground state.", "Without a U, r²SCAN+rVV10 can turn an insulating oxide or halide with moments into a metal.", "r²SCAN+rVV10 can give a metal moments that are too large, or that the real one lacks, and can choose the wrong order."], "caution": "Some of these results are doubtful; see the notes after them.", "structure": {"cell": {"a": 7.027, "b": 8.723, "c": 8.774, "alpha": 110.49, "beta": 97.06, "gamma": 107.26}, "sites": [["Y", "2i", 0.021, 0.6863, 0.8959], ["Y", "2i", 0.1384, 0.0526, 0.7455], ["Y", "2i", 0.3852, 0.1545, 0.1994], ["Ir", "1a", 0, 0, 0], ["Cl", "2i", 0.0959, 0.374, 0.8326], ["Cl", "2i", 0.1936, 0.733, 0.638], ["Cl", "2i", 0.2562, 0.0839, 0.4605], ["Cl", "2i", 0.3716, 0.4743, 0.2874], ["Cl", "2i", 0.4445, 0.8232, 0.0787]], "relaxed_in": "r²SCAN+rVV10", "starting_structure": "a guess, made by putting other elements into another crystal's structure, and relaxing or resizing it with learned potentials"}, "values": {"curie_temperature_K": 7.0, "mean_field_temperature_K": 44, "curie_weiss_temperature_K": 44, "model_keeps_the_order": true, "magnon_bandwidth_meV": 186, "mean_spins_with_what_they_induce_μB": {"Y1": 0.19, "Y2": 0.17, "Y3": 0.15, "Ir": 0.04}, "chief_couplings": [{"pair": "Y1–Ir", "distance_Å": 2.62, "neighbours": 1, "spins": "opposed", "J_meV": -0.25}, {"pair": "Y2–Ir", "distance_Å": 2.67, "neighbours": 1, "spins": "opposed", "J_meV": -0.27}, {"pair": "Y3–Ir", "distance_Å": 2.69, "neighbours": 1, "spins": "opposed", "J_meV": -0.27}, {"pair": "Y1–Y3", "distance_Å": 3.65, "neighbours": 1, "spins": "parallel", "J_meV": 1.74}, {"pair": "Y1–Y3", "distance_Å": 3.85, "neighbours": 1, "spins": "parallel", "J_meV": 1.65}, {"pair": "Y1–Y3", "distance_Å": 10.36, "neighbours": 1, "spins": "parallel", "J_meV": 0.08}, {"pair": "Y1–Y3", "distance_Å": 10.36, "neighbours": 1, "spins": "parallel", "J_meV": 0.02}, {"pair": "Y1–Y2", "distance_Å": 3.7, "neighbours": 1, "spins": "parallel", "J_meV": 2.19}, {"pair": "Y1–Y2", "distance_Å": 3.78, "neighbours": 1, "spins": "parallel", "J_meV": 2.37}, {"pair": "Y2–Y3", "distance_Å": 3.76, "neighbours": 1, "spins": "parallel", "J_meV": 1.45}, {"pair": "Y2–Y3", "distance_Å": 3.82, "neighbours": 1, "spins": "parallel", "J_meV": 1.41}, {"pair": "Y2–Y3", "distance_Å": 8.54, "neighbours": 1, "spins": "parallel", "J_meV": 0.06}, {"pair": "Y1–Y1", "distance_Å": 5.24, "neighbours": 1, "spins": "parallel", "J_meV": 4.61}, {"pair": "Y1–Y1", "distance_Å": 8.77, "neighbours": 2, "spins": "parallel", "J_meV": 0.09}]}, "ground_state": {"method": "r²SCAN+rVV10", "program": "dft", "energy_above_hull_meV_per_atom": 0, "magnetic_order": "ferromagnetic"}, "notes_on_the_results": {"notes": ["No d or f shell in it has a moment of over 0.25 μB, so the model takes the atoms with the largest moments for its spins. Such moments needn't act as rigid spins, so its temperatures may be far off.", "An oxide or a halide without a gap is often a false metal, whose couplings can be far from the real crystal's.", "In this calculation it is a metal.", "All of one atom's couplings add up to: Y1 +13.1, Y2 +11.7, Y3 +9.65, Ir +1.40 meV. In such a sum each counts as positive where it favours this order. The model fades them out between 7 and 14 Å, and each sum is of the faded ones, though the chief couplings are given whole. Couplings that aren't listed change these sums markedly. In the model, parallel spins lie 0.40 meV per spin above this order, with the structure held.", "In the model this order is stable against every small turn, so no spiral, canting or other order lies lower.", "Moments this small change their size as they turn, which the model leaves out, so the temperatures may be wrong by a factor of two or more. In a ferrimagnet the Curie–Weiss temperature describes only the susceptibility far above the transition, and says little about the transition itself.", "The magnons are from linear spin-wave theory without anisotropy, and the stiffness D of ħω = Dq² is 48 meV Å², the geometric mean of three principal values that run from 19 to 130. That is an exchange stiffness A of 0.04 pJ/m. But the long waves depend too much on distant couplings for that to be given as a value. The higher magnons would be broadened by the electrons' spin flips. The model holds these small moments at a fixed size, so its magnons may be far off.", "The remaining notes are on the crystal's structure and ground state.", "The ground state's Fermi level lies about 0.2 eV below a gap of about 0.8 eV, with 1 hole between them for every 17 atoms.", "Spin–orbit coupling takes the ground state's density of states at the Fermi level from 0.09 to 0.12 per eV per atom."]}, "run_times": {"this_property": ["r²SCAN single point (17 atoms, 36 k-points, spin-polarised, light settings): 7 s on 16 vCPUs (AMD EPYC).", "r²SCAN single point with exchange couplings (17 atoms, 210 k-points, spin-polarised): 1.7 h on 32 vCPUs (Intel Xeon).", "UppASD, classical Heisenberg Monte Carlo temperature scan with the model's ground state and spin waves (7 spins and 581 couplings per cell, supercells of some thousands of spins): 24 s on 16 vCPUs (AMD EPYC).", "Together these used 54 vCPU-hours."]}}